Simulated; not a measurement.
{"material": "amorphous Ge₁₆Ga₁₀Te₇₄", "family": "chalcogenide glasses", "design": {"Ge": 16, "As": 0, "Sb": 0, "Si": 0, "Ga": 10, "chalcogens": {"Te": 100}}, "nominal_atomic_percent": {"Ge": 16, "Ga": 10, "Te": 74.0}, "method": "One small cell of this glass, which a learned potential quenched from the melt. r²SCAN-D3 in the DFT code relaxed the atoms without spin, in a cell whose volume the potential had set, and HSE06 was run on the result. A gap lies between a cell's highest filled and lowest empty levels at Γ. The gap without tail states leaves about four orbitals per hundred atoms out of each band. The formation energy is from the elements' crystals, with no correction. The quench is many orders of magnitude faster than any real melt's, and the glass has no hydrogen or pores, so a deposited film may be denser or lighter. This composition may crystallise or unmix when it is really melted. In tests r²SCAN-D3 lowered the potential's resting cells by 20 to 75 meV/atom, so the potential's structures are approximate.", "check_against_measurements": "None of these values has been checked against measurements.", "atoms_in_the_cell": {"Ga": 8, "Ge": 13, "Te": 59}, "shows_crystalline_order": false, "formation_energy_ev_per_atom": -0.017, "r2scan_gap_ev": 0.276, "r2scan_gap_without_tail_states_ev": 0.961, "hse06_gap_ev": 0.404, "hse06_gap_without_tail_states_ev": 1.283, "relaxation": {"converged": true, "steps": 20, "energy_change_ev": -1.883, "largest_force_left_ev_per_angstrom": 0.029}, "structure_from_the_learned_potential": {"cubic_cell_side_angstrom": 14.101, "positions_angstrom": {"Ga": [[6.285, 2.378, 4.793], [4.794, 13.678, 2.099], [2.762, 12.21, 9.161], [6.774, 7.595, 10.875], [12.257, 12.488, 4.303], [13.475, 2.989, 13.296], [6.419, 0.521, 10.425], [12.627, 6.395, 0.745]], "Ge": [[5.549, 9.316, 14.065], [8.071, 3.717, 10.567], [6.792, 8.119, 3.578], [1.035, 5.512, 11.375], [3.753, 4.631, 4.993], [0.057, 14.087, 10.925], [7.476, 9.086, 6.758], [3.747, 13.88, 12.56], [1.463, 7.449, 8.012], [5.551, 6.348, 7.559], [11.976, 6.992, 9.362], [10.897, 0.984, 10.653], [1.466, 11.471, 5.483]], "Te": [[8.466, 6.079, 9.592], [5.188, 3.903, 2.972], [8.017, 13.951, 12.46], [5.052, 7.399, 1.707], [5.647, 13.974, 4.548], [12.41, 3.902, 1.372], [11.278, 5.949, 4.523], [7.636, 6.608, 5.757], [10.714, 11.139, 0.466], [9.619, 12.516, 4.434], [7.484, 5.217, 14.018], [2.284, 1.499, 10.969], [3.77, 7.173, 5.611], [13.169, 10.981, 6.24], [2.19, 12.108, 13.711], [2.586, 0.507, 8.158], [7.39, 0.306, 8.026], [4.981, 12.344, 10.743], [1.831, 0.02, 5.178], [8.871, 2.629, 5.026], [5.303, 1.188, 0.11], [6.301, 10.372, 4.813], [9.369, 3.602, 12.822], [12.737, 0.458, 13.095], [12.76, 0.492, 8.831], [9.014, 8.493, 2.239], [13.24, 0.773, 4.767], [9.855, 10.145, 7.074], [13.007, 11.648, 1.898], [7.773, 9.172, 12.683], [0.458, 3.41, 7.28], [2.017, 10.284, 3.209], [3.57, 9.121, 12.321], [0.673, 11.575, 10.615], [2.004, 5.128, 1.559], [12.33, 7.991, 2.966], [5.878, 9.11, 8.854], [0.243, 8.011, 10.412], [1.235, 4.04, 4.697], [1.043, 7.821, 3.97], [3.087, 10.48, 7.24], [2.261, 4.897, 8.823], [13.088, 6.968, 6.927], [9.804, 12.653, 10.84], [10.606, 9.394, 9.597], [9.234, 2.29, 8.616], [9.221, 13.646, 1.951], [2.15, 13.498, 2.047], [10.972, 7.177, 12.974], [4.476, 6.561, 11.688], [9.047, 2.393, 2.312], [12.832, 4.19, 11.075], [4.999, 3.371, 6.926], [9.11, 5.662, 2.238], [2.02, 3.164, 13.592], [0.935, 7.134, 14.068], [12.316, 9.56, 12.764], [5.592, 2.999, 10.814], [6.151, 11.45, 1.394]]}}, "structure_relaxed_by_dft": {"cubic_cell_side_angstrom": 14.101, "positions_angstrom": {"Ga": [[6.301, 2.491, 4.721], [4.745, 13.51, 1.968], [2.569, 12.389, 9.013], [7.054, 7.6, 10.878], [12.312, 12.344, 4.388], [13.77, 3.223, 13.565], [6.461, 0.493, 10.447], [12.712, 6.374, 1.08]], "Ge": [[5.616, 9.238, 13.997], [8.104, 3.703, 10.509], [6.972, 8.106, 3.449], [1.172, 6.076, 11.742], [3.674, 4.582, 5.346], [14.086, 0.156, 11.038], [7.522, 9.095, 6.601], [3.576, 13.765, 12.498], [1.351, 6.894, 7.909], [5.517, 6.499, 7.971], [12.414, 7.546, 9.428], [10.805, 1.204, 10.78], [1.468, 11.468, 5.557]], "Te": [[8.664, 6.046, 9.558], [4.99, 4.172, 3.137], [7.883, 13.526, 12.416], [5.258, 7.236, 1.607], [5.745, 14.044, 4.313], [12.812, 3.906, 1.749], [11.001, 5.487, 4.542], [7.359, 6.586, 5.67], [10.476, 11.504, 0.74], [9.728, 12.498, 4.817], [7.308, 4.991, 13.905], [2.265, 1.463, 11.016], [3.473, 7.184, 6.211], [13.232, 11.175, 6.526], [1.944, 12.069, 13.623], [2.299, 0.657, 7.972], [7.384, 0.372, 8.009], [4.8, 12.459, 10.582], [1.849, 0.046, 5.164], [8.992, 2.586, 4.84], [5.253, 0.968, 14.011], [6.366, 10.358, 4.579], [9.308, 3.262, 12.813], [12.858, 0.767, 13.241], [12.767, 0.995, 8.993], [9.198, 8.213, 2.01], [13.336, 0.684, 4.458], [10.013, 9.835, 6.837], [12.921, 11.128, 2.085], [7.87, 9.225, 12.683], [14.028, 3.451, 6.944], [1.777, 10.249, 3.234], [3.704, 9.074, 12.184], [0.493, 11.743, 10.531], [2.321, 5.545, 1.29], [12.061, 7.794, 3.303], [6.089, 9.115, 8.794], [0.83, 8.381, 10.069], [1.257, 3.972, 4.521], [0.93, 7.628, 3.942], [3.29, 10.699, 7.188], [1.721, 4.438, 8.777], [13.06, 7.18, 6.876], [10.009, 12.749, 10.831], [10.654, 9.619, 9.565], [9.248, 2.297, 8.529], [8.966, 13.286, 2.281], [2.149, 13.355, 1.972], [10.993, 6.598, 13.075], [4.631, 6.593, 11.234], [9.355, 2.177, 2.146], [12.76, 4.962, 11.523], [5.136, 3.226, 6.994], [8.937, 5.322, 2.144], [2.302, 3.622, 13.396], [0.737, 7.553, 14.095], [11.931, 9.142, 12.632], [5.655, 3.016, 10.827], [6.144, 11.278, 1.409]]}}, "run_times": ["a learned potential's quench at 0.5 K/ps in LAMMPS, 4 melts to a run, 4 runs (400 atoms): 4,257 to 4,960 s each on 4 vCPUs (AMD EPYC, Intel Xeon).", "a learned potential's quench of 6 small cells in LAMMPS (81 atoms): 160 s on 4 vCPUs (Intel Xeon).", "r²SCAN-D3 relaxation, 6 runs (80 to 81 atoms): 181 to 369 s each on 16 vCPUs (AMD EPYC, Intel Xeon).", "r²SCAN-D3 single point, 6 runs (80 to 81 atoms): 10 to 20 s each on 16 vCPUs (AMD EPYC, Intel Xeon).", "HSE06 single point, 6 runs (80 to 81 atoms): 30 to 49 s each on 16 vCPUs (AMD EPYC, Intel Xeon)."]}